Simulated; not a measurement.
{"formula": "Ca5Al3", "space_group": "I4/mcm", "property": "plasma frequency and Fermi velocity", "method": {"name": "r²SCAN", "program": "The DFT code and BoltzTraP2 26.3.1", "known_error": "In our tests on 28 metals, its plasma frequencies missed the measured ones by 13% in the median and were mostly too high, most of all in the magnets Fe and FeSn, at 1.7 and 2.6 times the measured."}, "notes": ["BoltzTraP2 interpolated the bands from 301 irreducible k-points. The sums over the Fermi surface are at 300 K, without spin–orbit coupling. The plasma frequency is Drude's, unscreened. All electrons are taken to have one mean free path λ, which isn't calculated. Correlations that make electrons heavier are left out.", "These are the figures of the magnetic order that is given, and can change much with that order."], "caution": "The crystal's structure or ground state is in some doubt; see the notes after the results.", "values": {"plasma_frequency_eV": 2.33, "rms_fermi_velocity_1e5_m_per_s": 3.34, "resistivity_times_mean_free_path_1e-16_ohm_m2": 32.9, "lowest_plasma_frequency_eV": 2.06, "highest_plasma_frequency_eV": 2.8, "resistivity_times_mean_free_path_along_best_axis_1e-16_ohm_m2": 25.0, "resistivity_times_mean_free_path_along_worst_axis_1e-16_ohm_m2": 39.0, "spin_polarisation_of_current_percent": 14}, "structure": {"cell": {"a": 8.161, "c": 14.972}, "sites": [["Ca", "4c", 0, 0, 0], ["Ca", "16l", 0.1768, 0.6768, 0.1442], ["Al", "4a", 0, 0, 0.25], ["Al", "8h", 0.3897, 0.8897, 0]], "relaxed_in": "r²SCAN", "starting_structure": "a guess, made by putting other elements into another crystal's structure, and relaxing or resizing it with learned potentials"}, "ground_state": {"method": "r²SCAN", "program": "dft", "energy_above_hull_meV_per_atom": 33, "magnetic_order": "ferromagnetic", "kind_of_order_is_decided_in_this_method": false}, "notes_on_the_results": {"notes": ["The plasma frequency is 2.06 eV in the ab plane and 2.80 along c, with a root mean square of 2.33.", "The resistivity times λ is 39.0 × 10⁻¹⁶ Ω m² in the ab plane and 25.0 along c, with a harmonic mean of 32.9.", "The mean plasma frequency is 1.76 eV for the majority spin and 1.53 eV for the minority spin, which add in squares. In these sums the two spins have 0.33 and 0.25 states per eV and atom, with root-mean-square velocities of 3.35 and 3.31 × 10⁵ m/s. With one relaxation time, the current's spin polarisation is 14%, in favour of the majority spin.", "The remaining notes are on the crystal's structure and ground state.", "The magnetic order is undecided, since no order with opposed spins was tried. DFT often gives a metal weak moments that the real one lacks, so this one's may not be real."]}, "run_times": {"this_property": ["r²SCAN single point with band energies, 7 runs (16 atoms, 200 k-points, spin-polarised): from 29 s (bands at 22 k-points) to 73 s (bands at 320 k-points) on 16 vCPUs, summing to 6.4 min.", "BoltzTraP2, band interpolation and Boltzmann transport, 4 runs (16 atoms, 19 bands): from 4 s (114 irreducible k-points) to 6 s (301 irreducible k-points) on 4 vCPUs (AMD EPYC), summing to 20 s.", "Together these used 1.7 vCPU-hours."]}}